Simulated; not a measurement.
{"formula": "Zr5NbMn6", "space_group": "Immm", "property": "plasma frequency and Fermi velocity", "method": {"name": "r²SCAN", "program": "The DFT code and BoltzTraP2 26.3.1", "known_error": "In our tests on 28 metals, its plasma frequencies missed the measured ones by 13% in the median and were mostly too high, most of all in the magnets Fe and FeSn, at 1.7 and 2.6 times the measured."}, "notes": ["BoltzTraP2 interpolated the bands from 2758 irreducible k-points. The sums over the Fermi surface are at 300 K, without spin–orbit coupling. The plasma frequency is Drude's, unscreened. All electrons are taken to have one mean free path λ, which isn't calculated. Correlations that make electrons heavier are left out.", "These are the figures of the magnetic order that is given, and can change much with that order.", "The remaining notes are on the crystal's structure and ground state.", "r²SCAN can give a metal moments that are too large, or that the real one lacks, and can choose the wrong order.", "r²SCAN's large moments on Mn made several metals' volumes over 5% too large in our tests."], "structure": {"cell": {"a": 4.634, "b": 6.955, "c": 13.78}, "sites": [["Zr", "2a", 0, 0, 0], ["Zr", "4i", 0, 0, 0.3109], ["Zr", "4j", 0.5, 0, 0.1565], ["Nb", "2d", 0.5, 0, 0.5], ["Mn", "4h", 0, 0.2113, 0.5], ["Mn", "8l", 0, 0.2836, 0.1524]], "relaxed_in": "r²SCAN", "starting_structure": "a guess, made by putting other elements into a known structure and scaling its cell"}, "values": {"plasma_frequency_eV": 3.15, "rms_fermi_velocity_1e5_m_per_s": 2.9, "resistivity_times_mean_free_path_1e-16_ohm_m2": 16.3, "lowest_plasma_frequency_eV": 2.54, "highest_plasma_frequency_eV": 3.65, "resistivity_times_mean_free_path_along_best_axis_1e-16_ohm_m2": 12.4, "resistivity_times_mean_free_path_along_worst_axis_1e-16_ohm_m2": 21.3, "spin_polarisation_of_current_percent": 26}, "ground_state": {"method": "r²SCAN", "program": "dft", "energy_above_hull_meV_per_atom": 108, "magnetic_order": "ferrimagnetic"}, "notes_on_the_results": {"notes": ["The plasma frequency is 3.65 eV along a, 3.16 along c and 2.54 along b, with a root mean square of 3.15.", "The resistivity times λ is 12.4 × 10⁻¹⁶ Ω m² along a, 17.5 along c and 21.3 along b, with a harmonic mean of 16.3.", "The mean plasma frequency is 2.50 eV for the majority spin and 1.92 eV for the minority spin, which add in squares. In these sums the two spins have 0.29 and 0.55 states per eV and atom, with root-mean-square velocities of 3.94 and 2.17 × 10⁵ m/s. With one relaxation time, the current's spin polarisation is 26%, in favour of the majority spin."]}, "run_times": {"this_property": ["r²SCAN single point with band energies, 16 runs (12 atoms, 432 k-points, spin-polarised): from 25 s (bands at 65 k-points) to 67 s (bands at 459 k-points) on 16 vCPUs (AMD EPYC), summing to 13 min.", "BoltzTraP2, band interpolation and Boltzmann transport, 5 runs (12 atoms, 20 bands): from 5 s (65 irreducible k-points) to 67 s (2,758 irreducible k-points) on 4 vCPUs (AMD EPYC), summing to 1.7 min.", "Together these used 3.7 vCPU-hours."]}}